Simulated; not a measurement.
{"title": "Ordered monolayers of R–COOH (R = undec-10-enyl) on bare Cu(100)", "method": "Plane-wave PAW DFT in VASP 6.6.1, at 0 K with no vibrations. rev-vdW-DF2 relaxed the structures, and r²SCAN+rVV10, optB88-vdW and BEEF-vdW are single points on those. The three vdW-DFs use VASP's recommended PAW datasets at 500 eV, and r²SCAN+rVV10 harder ones at 600 eV. The single points have real-space projectors, a dipole correction and on a metal a finer mesh of k-points than the relaxations. Smearing is Gaussian, of 0.15 eV on a metal and otherwise 0.03, and energies are extrapolated to none. At each density, rigid molecules with extended chains were packed from random starts, the learned potential PET-MAD-S with D3 relaxed and varied the best of those, and DFT relaxed the lowest few. The free molecule is the lowest of up to four conformers, with its chain extended.", "known_errors": "This kind of calculation missed our marks against measured monolayers, each of which was compared at its measured density, or else at the one with the lowest energy per molecule. For 33 layers the change of work function was off by 0.5 to 0.6 eV (69 to 87%, by the functional), mostly too negative, which is about as poor as guessing one value. Only 8 of those were measured from a clean face, and there rev-vdW-DF2 was off by 0.4 eV (56%). The tilts of 22 were off by 23° (109%), mostly too large. The thicknesses of 13 were off by 18%, and the densities of 18 by 19%, both mostly too small. The energies are unchecked. A second, harder search of 55 random layers found a packing over 0.1 eV lower for 3 of them, by up to 0.3 eV (16%). It moved their changes of work function, which depend strongly on the packing, by about 0.14 eV (12%) on average, and by up to 1.6 eV. Finer k-points moved 16 layers' energies by at most 0.02 eV (0.3% on average). The layer is a perfect crystal with at most three molecules in its cell, on a flat face. So small a cell can space the heads unevenly, which overstates a layer's crowding. A real layer has disordered chains, domains and pinholes, and may rebuild the face, as thiolates do on Cu, Ag and Au by binding adatoms. The search started from the stated form of the head, with acidic protons free to move, so another form may be lower. No barrier to forming the layer, or to its falling apart, was calculated. The energies leave out the entropy that a gas loses on binding, and any solvent, so they don't by themselves say which density forms. ", "face": {"name": "bare Cu(100)", "made": "The slab was cut from the bulk crystal, with 4 atomic layers. The lowest 2 are held at the bulk's places. It keeps the lattice constants of r²SCAN+rVV10, and was relaxed again in each layer's own cell."}, "molecule": {"formula": "C₁₂H₂₂O₂", "smiles": "OC(=O)CCCCCCCCCC=C", "R": "undec-10-enyl"}, "equation": "R–COOH → RCOO* + ½ H₂", "notation": "* marks what is on the face, and a negative energy is downhill from the clean face and the gas. A tilt is from the face's normal, and the thickness runs from the clean face's highest atom to each molecule's highest, both other than H, and is averaged over the cell's molecules. The change of work function is that of the vacuum level over the face, against that under the slab.", "layers": [{"molecules_per_nm²": 5.26, "area_per_molecule_Å²": 19.0, "molecules_in_the_cell": 2, "k_points": "8×6", "energy_of_the_equation_per_molecule_eV": {"rev-vdW-DF2": -1.75, "r²SCAN+rVV10": -2.07, "optB88-vdW": -2.26, "BEEF-vdW": -1.14}, "energy_per_area_in_rev-vdW-DF2_eV_per_nm²": -9.2, "change_of_work_function_eV": {"rev-vdW-DF2": -0.57, "r²SCAN+rVV10": -0.59, "optB88-vdW": -0.56, "BEEF-vdW": -0.38}, "work_function_of_the_clean_slab_eV": {"rev-vdW-DF2": 4.81, "r²SCAN+rVV10": 4.66, "optB88-vdW": 4.83, "BEEF-vdW": 4.73}, "tilt_of_each_tail_degrees": [31, 33], "thickness_Å": 14.4, "gauche_bonds_within_the_cell's_tails": 0, "each_molecule's_bonds_to_the_face_Å": ["O–Cu 2.01, O–Cu 2.08, O–Cu 2.12", "O–Cu 1.97, O–Cu 1.98"], "packings_relaxed_with_the_potential": 78, "DFT's_other_packings_above_it_eV_per_molecule": [0.0, 0.0]}, {"molecules_per_nm²": 4.51, "area_per_molecule_Å²": 22.2, "molecules_in_the_cell": 2, "k_points": "5×7", "energy_of_the_equation_per_molecule_eV": {"rev-vdW-DF2": -1.74, "r²SCAN+rVV10": -2.01, "optB88-vdW": -2.2, "BEEF-vdW": -1.39}, "energy_per_area_in_rev-vdW-DF2_eV_per_nm²": -7.8, "change_of_work_function_eV": {"rev-vdW-DF2": -0.41, "r²SCAN+rVV10": -0.43, "optB88-vdW": -0.38, "BEEF-vdW": -0.23}, "work_function_of_the_clean_slab_eV": {"rev-vdW-DF2": 4.81, "r²SCAN+rVV10": 4.65, "optB88-vdW": 4.85, "BEEF-vdW": 4.73}, "tilt_of_each_tail_degrees": [37, 33], "thickness_Å": 13.9, "gauche_bonds_within_the_cell's_tails": 0, "each_molecule's_bonds_to_the_face_Å": ["O–Cu 1.96, O–Cu 1.98", "O–Cu 2.03, O–Cu 2.07, O–Cu 2.12"], "packings_relaxed_with_the_potential": 80, "DFT's_other_packings_above_it_eV_per_molecule": [0.04, 0.05]}, {"molecules_per_nm²": 3.94, "area_per_molecule_Å²": 25.4, "molecules_in_the_cell": 1, "k_points": "8×8", "energy_of_the_equation_per_molecule_eV": {"rev-vdW-DF2": -1.72, "r²SCAN+rVV10": -2.04, "optB88-vdW": -2.2, "BEEF-vdW": -1.22}, "energy_per_area_in_rev-vdW-DF2_eV_per_nm²": -6.8, "change_of_work_function_eV": {"rev-vdW-DF2": -0.48, "r²SCAN+rVV10": -0.51, "optB88-vdW": -0.47, "BEEF-vdW": -0.32}, "work_function_of_the_clean_slab_eV": {"rev-vdW-DF2": 4.84, "r²SCAN+rVV10": 4.69, "optB88-vdW": 4.87, "BEEF-vdW": 4.77}, "tilt_of_each_tail_degrees": [49], "thickness_Å": 11.4, "gauche_bonds_within_the_cell's_tails": 0, "each_molecule's_bonds_to_the_face_Å": ["O–Cu 2.04, O–Cu 2.05, O–Cu 2.12"], "packings_relaxed_with_the_potential": 80, "DFT's_other_packings_above_it_eV_per_molecule": [0.0, 0.0]}], "between_the_densities": {"molecules_per_nm²_with_the_lowest_energy_per_molecule": {"rev-vdW-DF2": 5.26, "r²SCAN+rVV10": 5.26, "optB88-vdW": 5.26, "BEEF-vdW": 4.51}, "one_density_is_within_0.05_eV_of_the_lowest_in_every_method": false, "energy_of_each_added_molecule_eV": {"from 3.94 to 4.51 per nm²": {"rev-vdW-DF2": -1.9, "r²SCAN+rVV10": -1.8, "optB88-vdW": -2.2, "BEEF-vdW": -2.6}, "from 4.51 to 5.26 per nm²": {"rev-vdW-DF2": -1.9, "r²SCAN+rVV10": -2.5, "optB88-vdW": -2.6, "BEEF-vdW": 0.4}}, "note": "An added molecule's energy is a small difference between two layers, which magnifies their errors several times."}, "structure_of_one_layer": {"molecules_per_nm²": 4.51, "cell_Å": [[-7.552, 2.518, 0.0], [-2.518, -5.035, 0.0], [0.0, 0.0, 42.0]], "atoms_Å": ["Cu -6.29 -1.26 1.00 held", "Cu -5.04 0.00 2.78 held", "Cu -3.78 1.27 4.63", "Cu -5.07 -2.52 6.51", "Cu -6.29 1.26 1.00 held", "Cu -7.55 -2.52 2.78 held", "Cu -6.27 -1.25 4.66", "Cu -4.98 0.05 6.52", "Cu -3.78 -1.26 1.00 held", "Cu -2.52 0.00 2.78 held", "Cu -3.77 -3.76 4.62", "Cu -2.52 -2.49 6.48", "Cu -3.78 1.26 1.00 held", "Cu -5.04 -2.52 2.78 held", "Cu -3.80 -1.27 4.65", "Cu -2.52 -0.03 6.33", "Cu -1.26 -1.26 1.00 held", "Cu 0.00 0.00 2.78 held", "Cu -8.81 -1.25 4.63", "Cu -7.54 0.01 6.48", "Cu -3.78 -3.78 1.00 held", "Cu -2.52 -2.52 2.78 held", "Cu -1.25 -1.29 4.65", "Cu 0.00 -0.02 6.44", "Cu -8.81 -1.26 1.00 held", "Cu -7.55 0.00 2.78 held", "Cu -6.30 1.25 4.64", "Cu -7.57 -2.51 6.37", "O -5.14 -0.00 8.49", "C -6.27 -0.24 9.03", "O -7.39 -0.25 8.41", "C -6.30 -0.55 10.51", "C -7.59 -1.18 11.01", "C -7.58 -1.40 12.52", "C -8.88 -2.00 13.05", "C -8.88 -2.19 14.57", "C -10.17 -2.79 15.12", "C -10.16 -2.95 16.64", "C -11.44 -3.55 17.20", "C -11.41 -3.72 18.73", "C -12.67 -4.33 19.26", "C -13.52 -3.74 20.10", "H -6.11 0.41 11.03", "H -5.42 -1.19 10.73", "H -7.75 -2.14 10.48", "H -8.45 -0.54 10.72", "H -6.74 -2.06 12.80", "H -7.40 -0.43 13.03", "H -9.74 -1.36 12.76", "H -9.06 -2.98 12.56", "H -8.71 -1.20 15.05", "H -8.02 -2.82 14.86", "H -10.35 -3.78 14.64", "H -11.03 -2.15 14.82", "H -9.98 -1.96 17.10", "H -9.30 -3.59 16.93", "H -11.62 -4.54 16.73", "H -12.30 -2.92 16.92", "H -11.25 -2.74 19.21", "H -10.55 -4.35 19.00", "H -12.91 -5.34 18.88", "H -13.32 -2.74 20.49", "H -14.44 -4.22 20.43", "O -2.70 -3.76 8.11", "C -3.82 -3.80 8.76", "O -4.83 -3.10 8.44", "C -3.92 -4.79 9.89", "C -4.94 -4.45 10.98", "C -5.15 -5.60 11.96", "C -6.06 -5.22 13.13", "C -6.37 -6.38 14.08", "C -7.29 -5.98 15.23", "C -7.65 -7.13 16.18", "C -8.58 -6.70 17.31", "C -8.97 -7.86 18.24", "C -9.97 -7.46 19.28", "C -9.81 -7.55 20.60", "H -2.91 -4.96 10.31", "H -4.20 -5.75 9.40", "H -5.90 -4.18 10.49", "H -4.60 -3.55 11.53", "H -5.59 -6.46 11.41", "H -4.18 -5.95 12.35", "H -5.59 -4.40 13.71", "H -7.01 -4.81 12.74", "H -5.43 -6.80 14.48", "H -6.85 -7.20 13.50", "H -8.22 -5.54 14.82", "H -6.81 -5.17 15.82", "H -6.72 -7.56 16.60", "H -8.12 -7.94 15.59", "H -9.50 -6.26 16.88", "H -8.10 -5.91 17.91", "H -8.07 -8.28 18.72", "H -9.40 -8.68 17.62", "H -10.91 -7.05 18.89", "H -8.89 -7.95 21.04", "H -10.58 -7.22 21.30"]}, "run_times": ["rev-vdW-DF2 relaxation of a molecule in VASP, with the learned potential PET-MAD-S choosing the steps, 4 runs (36 atoms): 355 to 685 s each on 32 vCPUs (AMD EPYC, Intel Xeon).", "single points of a molecule in VASP, in rev-vdW-DF2, optB88-vdW, BEEF-vdW (36 atoms): 365 s on 32 vCPUs (AMD EPYC).", "single points of a molecule in VASP, in r²SCAN+rVV10 (36 atoms): 386 s on 32 vCPUs (AMD EPYC).", "rev-vdW-DF2 relaxation of a molecule in VASP, with the learned potential PET-MAD-S choosing the steps (2 atoms): 160 s on 8 vCPUs (AMD EPYC).", "single points of a molecule in VASP, in rev-vdW-DF2, optB88-vdW, BEEF-vdW (2 atoms): 206 s on 8 vCPUs (AMD EPYC).", "single points of a molecule in VASP, in r²SCAN+rVV10 (2 atoms): 183 s on 8 vCPUs (AMD EPYC).", "search over packings with the learned potential PET-MAD-S and D3, 2 runs (94 to 98 atoms): 609 to 957 s each on 32 vCPUs (AMD EPYC).", "rev-vdW-DF2 relaxation in VASP, with the learned potential PET-MAD-S choosing the steps, 10 runs (51 to 98 atoms): 1,346 to 5,972 s each on 32 vCPUs (AMD EPYC, Intel Xeon).", "rev-vdW-DF2 relaxation in VASP, with the learned potential PET-MAD-S choosing the steps, 8 runs (16 to 28 atoms): 561 to 1,261 s each on 16 vCPUs (AMD EPYC).", "single points in VASP, in rev-vdW-DF2, optB88-vdW, BEEF-vdW, 5 runs (51 to 98 atoms): 1,062 to 2,652 s each on 32 vCPUs (AMD EPYC, Intel Xeon).", "single points in VASP, in rev-vdW-DF2, optB88-vdW, BEEF-vdW, 5 runs (16 to 28 atoms): 1,413 to 3,176 s each on 16 vCPUs (AMD EPYC, Intel Xeon).", "single points in VASP, in r²SCAN+rVV10, 6 runs (16 to 98 atoms): 675 to 4,490 s each on 32 vCPUs (AMD EPYC, Intel Xeon).", "single points in VASP, in rev-vdW-DF2, with spin, 3 runs (51 to 98 atoms): 716 to 1,066 s each on 32 vCPUs (AMD EPYC, Intel Xeon).", "search over packings with the learned potential PET-MAD-S and D3 (51 atoms): 245 s on 16 vCPUs (Intel Xeon)."]}